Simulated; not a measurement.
{"series": "Single impacts of Ar on bare amorphous Al₂O₃, along the normal, aimed at a point 0.1 Å from the middle of the widest gap between the top atoms", "what_changes": "the impact's energy", "about": "These values are gathered from the members' own records, and the series may have further members that aren't given here. A pair of members is compared in the methods that have both. The methods disagree on it if two put it in opposite orders, each by more than any stated margin, and it's otherwise too close to tell if one is within that margin. Signs are counted likewise. A percentage is null where the mean size is within the margin. Agreement between methods doesn't show that they're right.", "quantities": [{"quantity": "the share of its energy that the projectile takes away, in %", "methods_and_checks": ["Each value is from one trajectory of a neutral atom into a slab at rest, by Born–Oppenheimer dynamics in VASP in the functional that is named. It hasn't been checked against measurements. The periodic cells are small, which can change what leaves and the damage. Such cells were tested against much larger ones with Ar, on a learned potential. Where either cell lost an atom off its top, both lost as many in about 70%. The counts of broken bonds differed by 28% of their mean. Bonds are judged by distance."], "members": [{"member": "15 eV", "note": "In r²SCAN: The Ar is reflected, and keeps 2.54 eV (17.0% of its energy). Nothing else leaves within 252 fs. Once relaxed, atoms of the slab that have moved by over 1 Å: none. The furthest move is 0.56 Å. Bonds between its remaining atoms that are broken: none. New ones: 1 Al–O (2.17 Å). That is only a rearrangement, within 0.2 eV of the untouched slab's energy.", "r²SCAN": 17.0}, {"member": "25 eV", "note": "In r²SCAN: The Ar is reflected, and keeps 3.07 eV (12.3% of its energy). Nothing else leaves within 279 fs. Once relaxed, atoms of the slab that have moved by over 1 Å: 1 Al (it began 2.2 Å beneath the host's top). The furthest move is 1.46 Å. Bonds between its remaining atoms that are broken: 2 Al–O. New ones: 5 Al–O (1.94 to 2.13 Å). Its own record lists a doubt.", "r²SCAN": 12.3}, {"member": "35 eV", "note": "In r²SCAN: The Ar is reflected, and keeps 2.91 eV (8.3% of its energy). Nothing else leaves within 299 fs. Once relaxed, atoms of the slab that have moved by over 1 Å: 2 Al and 3 O (the deepest began 3.9 Å beneath the host's top), of which 2 took a like atom's place. The furthest move is 2.45 Å. Bonds between its remaining atoms that are broken: 6 Al–O. New ones: 12 Al–O (1.83 to 2.20 Å).", "r²SCAN": 8.3}, {"member": "50 eV", "note": "In r²SCAN: The Ar is reflected, and keeps 1.12 eV (2.2% of its energy). Nothing else leaves within 700 fs. Once relaxed, atoms of the slab that have moved by over 1 Å: 2 Al and 3 O (the deepest began 3.9 Å beneath the host's top), of which 2 took a like atom's place. The furthest move is 2.31 Å. Bonds between its remaining atoms that are broken: 7 Al–O. New ones: 11 Al–O (1.81 to 2.06 Å). Its own record lists a doubt.", "r²SCAN": 2.2}]}, {"quantity": "the projectile's greatest depth beneath the host's highest atom, in Å", "methods_and_checks": ["Each value is from one trajectory of a neutral atom into a slab at rest, by Born–Oppenheimer dynamics in VASP in the functional that is named. It hasn't been checked against measurements."], "members": [{"member": "15 eV", "r²SCAN": 1.04}, {"member": "25 eV", "note": "Its own record lists a doubt.", "r²SCAN": 1.7}, {"member": "35 eV", "r²SCAN": 2.44}, {"member": "50 eV", "note": "Its own record lists a doubt.", "r²SCAN": 5.05}]}, {"quantity": "the greatest kinetic energy of any of the slab's atoms, in eV", "methods_and_checks": ["Each value is from one trajectory of a neutral atom into a slab at rest, by Born–Oppenheimer dynamics in VASP in the functional that is named. It hasn't been checked against measurements."], "members": [{"member": "15 eV", "r²SCAN": 4.66}, {"member": "25 eV", "note": "Its own record lists a doubt.", "r²SCAN": 8.4}, {"member": "35 eV", "r²SCAN": 11.99}, {"member": "50 eV", "note": "Its own record lists a doubt.", "r²SCAN": 16.54}]}, {"quantity": "the potential energy at the step with the greatest force on the projectile, in eV", "methods_and_checks": ["Single points in VASP on structures from one r²SCAN trajectory for each member, counted from the slab at rest and the projectile far away. All the methods share those structures, and what an impact leaves is partly chance, so their agreement doesn't make a jump between members a trend. No such energy has been checked against a measurement."], "members": [{"member": "15 eV", "r²SCAN": 5.6, "r²SCAN+rVV10": 5.44, "PBEsol": 5.28, "RPBE": 6.16}, {"member": "25 eV", "note": "Its own record lists a doubt.", "r²SCAN": 8.43, "r²SCAN+rVV10": 8.26, "PBEsol": 7.97, "RPBE": 8.97}, {"member": "35 eV", "r²SCAN": 10.85, "r²SCAN+rVV10": 10.68, "PBEsol": 10.27, "RPBE": 11.35}, {"member": "50 eV", "note": "Its own record lists a doubt.", "r²SCAN": 15.22, "r²SCAN+rVV10": 15.04, "PBEsol": 14.43, "RPBE": 15.74}], "agreement": {"margin": 0.2, "all methods": {"on_each_member's_sign": {"agree": 4, "disagree": 0}, "on_each_pair's_order": {"agree": 6, "disagree": 0}}, "r²SCAN+rVV10 against r²SCAN": {"on_each_member's_sign": {"agree": 4, "disagree": 0}, "on_each_pair's_order": {"agree": 6, "disagree": 0}, "mean_difference": -0.17, "mean_absolute_difference_as_percent_of_the_mean_size": 1.7, "mean_absolute_difference_in_changes_between_members_as_percent_of_their_mean_size": 0.2}, "PBEsol against r²SCAN": {"on_each_member's_sign": {"agree": 4, "disagree": 0}, "on_each_pair's_order": {"agree": 6, "disagree": 0}, "mean_difference": -0.538, "mean_absolute_difference_as_percent_of_the_mean_size": 5.4, "mean_absolute_difference_in_changes_between_members_as_percent_of_their_mean_size": 4.9}, "RPBE against r²SCAN": {"on_each_member's_sign": {"agree": 4, "disagree": 0}, "on_each_pair's_order": {"agree": 6, "disagree": 0}, "mean_difference": 0.53, "mean_absolute_difference_as_percent_of_the_mean_size": 5.3, "mean_absolute_difference_in_changes_between_members_as_percent_of_their_mean_size": 0.6}}}, {"quantity": "the lasting energy of the relaxed slab and of all that left it, in eV", "methods_and_checks": ["Single points in VASP on structures from one r²SCAN trajectory for each member, counted from the slab at rest and the projectile far away. All the methods share those structures, and what an impact leaves is partly chance, so their agreement doesn't make a jump between members a trend. No such energy has been checked against a measurement. The periodic cells are small, which can change what leaves and the damage. Such cells were tested against much larger ones with Ar, on a learned potential. Where either cell lost an atom off its top, both lost as many in about 70%. The counts of broken bonds differed by 28% of their mean. Bonds are judged by distance."], "members": [{"member": "15 eV", "r²SCAN": 0.01, "r²SCAN+rVV10": 0.02, "PBEsol": -0.02, "RPBE": -0.04}, {"member": "25 eV", "note": "Its own record lists a doubt.", "r²SCAN": 0.39, "r²SCAN+rVV10": 0.29, "PBEsol": 0.06, "RPBE": 0.51}, {"member": "35 eV", "r²SCAN": 2.17, "r²SCAN+rVV10": 2.04, "PBEsol": 1.75, "RPBE": 2.6}, {"member": "50 eV", "note": "Its own record lists a doubt.", "r²SCAN": 2.47, "r²SCAN+rVV10": 2.35, "PBEsol": 2.07, "RPBE": 2.77}], "agreement": {"margin": 0.3, "all methods": {"on_each_member's_sign": {"agree": 2, "disagree": 0, "too_close_to_tell": 2}, "on_each_pair's_order": {"agree": 4, "disagree": 0, "too_close_to_tell": 2}}, "r²SCAN+rVV10 against r²SCAN": {"on_each_member's_sign": {"agree": 2, "disagree": 0, "too_close_to_tell": 2}, "on_each_pair's_order": {"agree": 4, "disagree": 0, "too_close_to_tell": 2}, "mean_difference": -0.085, "mean_absolute_difference_as_percent_of_the_mean_size": 7.1, "mean_absolute_difference_in_changes_between_members_as_percent_of_their_mean_size": 4.8}, "PBEsol against r²SCAN": {"on_each_member's_sign": {"agree": 2, "disagree": 0, "too_close_to_tell": 2}, "on_each_pair's_order": {"agree": 4, "disagree": 0, "too_close_to_tell": 2}, "mean_difference": -0.295, "mean_absolute_difference_as_percent_of_the_mean_size": 23.4, "mean_absolute_difference_in_changes_between_members_as_percent_of_their_mean_size": 13.5}, "RPBE against r²SCAN": {"on_each_member's_sign": {"agree": 3, "disagree": 0, "too_close_to_tell": 1}, "on_each_pair's_order": {"agree": 5, "disagree": 0, "too_close_to_tell": 1}, "mean_difference": 0.2, "mean_absolute_difference_as_percent_of_the_mean_size": 17.9, "mean_absolute_difference_in_changes_between_members_as_percent_of_their_mean_size": 17.7}}}]}